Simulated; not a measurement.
{"title": "Ordered monolayers of R–SH (R = octadecyl) on bare Pt(111)", "method": "Plane-wave PAW DFT in VASP 6.6.1, at 0 K with no vibrations. rev-vdW-DF2 relaxed the structures, and r²SCAN+rVV10, optB88-vdW and BEEF-vdW are single points on those. The three vdW-DFs use VASP's recommended PAW datasets at 500 eV, and r²SCAN+rVV10 harder ones at 600 eV. The single points have real-space projectors, a dipole correction and on a metal a finer mesh of k-points than the relaxations. Smearing is Gaussian, of 0.15 eV on a metal and otherwise 0.03, and energies are extrapolated to none. At each density, rigid molecules with extended chains were packed from random starts, the learned potential PET-MAD-S with D3 relaxed and varied the best of those, and DFT relaxed the lowest few. The free molecule is the lowest of up to four conformers, with its chain extended.", "known_errors": "This kind of calculation missed our marks against measured monolayers, each of which was compared at its measured density, or else at the one with the lowest energy per molecule. For 33 layers the change of work function was off by 0.5 to 0.6 eV (69 to 87%, by the functional), mostly too negative, which is about as poor as guessing one value. Only 8 of those were measured from a clean face, and there rev-vdW-DF2 was off by 0.4 eV (56%). The tilts of 22 were off by 23° (109%), mostly too large. The thicknesses of 13 were off by 18%, and the densities of 18 by 19%, both mostly too small. The energies are unchecked. A second, harder search of 55 random layers found a packing over 0.1 eV lower for 3 of them, by up to 0.3 eV (16%). It moved their changes of work function, which depend strongly on the packing, by about 0.14 eV (12%) on average, and by up to 1.6 eV. Finer k-points moved 16 layers' energies by at most 0.02 eV (0.3% on average). The layer is a perfect crystal with at most three molecules in its cell, on a flat face. So small a cell can space the heads unevenly, which overstates a layer's crowding. A real layer has disordered chains, domains and pinholes, and may rebuild the face, as thiolates do on Cu, Ag and Au by binding adatoms. The search started from the stated form of the head, with acidic protons free to move, so another form may be lower. No barrier to forming the layer, or to its falling apart, was calculated. The energies leave out the entropy that a gas loses on binding, and any solvent, so they don't by themselves say which density forms. ", "face": {"name": "bare Pt(111)", "made": "The slab was cut from the bulk crystal, with 4 atomic layers. The lowest 2 are held at the bulk's places. It keeps the lattice constants of r²SCAN+rVV10, and was relaxed again in each layer's own cell."}, "molecule": {"formula": "C₁₈H₃₈S", "smiles": "SCCCCCCCCCCCCCCCCCC", "R": "octadecyl"}, "equation": "R–SH → RS* + ½ H₂", "notation": "* marks what is on the face, and a negative energy is downhill from the clean face and the gas. A tilt is from the face's normal, and the thickness runs from the clean face's highest atom to each molecule's highest, both other than H, and is averaged over the cell's molecules. The change of work function is that of the vacuum level over the face, against that under the slab.", "layers": [{"molecules_per_nm²": 5.0, "area_per_molecule_Å²": 20.0, "molecules_in_the_cell": 1, "k_points": "10×10", "energy_of_the_equation_per_molecule_eV": {"rev-vdW-DF2": -2.81, "r²SCAN+rVV10": -2.99, "optB88-vdW": -3.35, "BEEF-vdW": -1.9}, "energy_per_area_in_rev-vdW-DF2_eV_per_nm²": -14.0, "change_of_work_function_eV": {"rev-vdW-DF2": -2.47, "r²SCAN+rVV10": -2.44, "optB88-vdW": -2.42, "BEEF-vdW": -2.29}, "work_function_of_the_clean_slab_eV": {"rev-vdW-DF2": 5.99, "r²SCAN+rVV10": 5.84, "optB88-vdW": 5.99, "BEEF-vdW": 5.92}, "tilt_of_each_tail_degrees": [32], "thickness_Å": 21.4, "gauche_bonds_within_the_cell's_tails": 0, "each_molecule's_bonds_to_the_face_Å": ["S–Pt 2.30, S–Pt 2.31, S–Pt 2.91"], "packings_relaxed_with_the_potential": 51, "DFT's_other_packings_above_it_eV_per_molecule": [0.0, 0.01]}, {"molecules_per_nm²": 4.28, "area_per_molecule_Å²": 23.4, "molecules_in_the_cell": 2, "k_points": "4×9", "energy_of_the_equation_per_molecule_eV": {"rev-vdW-DF2": -3.01, "r²SCAN+rVV10": -3.2, "optB88-vdW": -3.53, "BEEF-vdW": -2.21}, "energy_per_area_in_rev-vdW-DF2_eV_per_nm²": -12.9, "change_of_work_function_eV": {"rev-vdW-DF2": -2.26, "r²SCAN+rVV10": -2.24, "optB88-vdW": -2.22, "BEEF-vdW": -2.09}, "work_function_of_the_clean_slab_eV": {"rev-vdW-DF2": 5.99, "r²SCAN+rVV10": 5.84, "optB88-vdW": 6.0, "BEEF-vdW": 5.92}, "tilt_of_each_tail_degrees": [42, 41], "thickness_Å": 19.2, "gauche_bonds_within_the_cell's_tails": 0, "each_molecule's_bonds_to_the_face_Å": ["S–Pt 2.32, S–Pt 2.32", "S–Pt 2.32, S–Pt 2.32"], "packings_relaxed_with_the_potential": 80, "DFT's_other_packings_above_it_eV_per_molecule": [0.05, 0.09]}, {"molecules_per_nm²": 3.75, "area_per_molecule_Å²": 26.7, "molecules_in_the_cell": 1, "k_points": "9×9", "energy_of_the_equation_per_molecule_eV": {"rev-vdW-DF2": -3.1, "r²SCAN+rVV10": -3.27, "optB88-vdW": -3.61, "BEEF-vdW": -2.36}, "energy_per_area_in_rev-vdW-DF2_eV_per_nm²": -11.6, "change_of_work_function_eV": {"rev-vdW-DF2": -2.1, "r²SCAN+rVV10": -2.08, "optB88-vdW": -2.07, "BEEF-vdW": -1.93}, "work_function_of_the_clean_slab_eV": {"rev-vdW-DF2": 5.97, "r²SCAN+rVV10": 5.82, "optB88-vdW": 5.98, "BEEF-vdW": 5.9}, "tilt_of_each_tail_degrees": [48], "thickness_Å": 17.3, "gauche_bonds_within_the_cell's_tails": 0, "each_molecule's_bonds_to_the_face_Å": ["S–Pt 2.31, S–Pt 2.32, S–Pt 2.92"], "packings_relaxed_with_the_potential": 65, "DFT's_other_packings_above_it_eV_per_molecule": [0.04, 0.05]}], "between_the_densities": {"molecules_per_nm²_with_the_lowest_energy_per_molecule": {"rev-vdW-DF2": 3.75, "r²SCAN+rVV10": 3.75, "optB88-vdW": 3.75, "BEEF-vdW": 3.75}, "one_density_is_within_0.05_eV_of_the_lowest_in_every_method": true, "energy_of_each_added_molecule_eV": {"from 3.75 to 4.28 per nm²": {"rev-vdW-DF2": -2.3, "r²SCAN+rVV10": -2.7, "optB88-vdW": -3.0, "BEEF-vdW": -1.2}, "from 4.28 to 5.00 per nm²": {"rev-vdW-DF2": -1.6, "r²SCAN+rVV10": -1.7, "optB88-vdW": -2.3, "BEEF-vdW": 0.0}}, "note": "An added molecule's energy is a small difference between two layers, which magnifies their errors several times."}, "structure_of_one_layer": {"molecules_per_nm²": 5.0, "cell_Å": [[-4.163, 2.404, 0.0], [0.0, -4.807, 0.0], [0.0, 0.0, 48.0]], "atoms_Å": ["Pt -1.39 -0.80 1.00 held", "Pt 0.00 -1.60 3.27 held", "Pt -2.82 0.03 5.57", "Pt -1.39 -0.65 7.74", "Pt -2.78 1.60 1.00 held", "Pt -1.39 0.80 3.27 held", "Pt -4.12 2.43 5.58", "Pt -2.82 -3.00 7.98", "Pt 0.00 -3.21 1.00 held", "Pt -2.78 -1.60 3.27 held", "Pt -1.39 -2.40 5.54", "Pt -4.13 -0.60 7.98", "S -1.39 -3.35 9.75", "C -1.45 -1.99 10.99", "C -2.69 -2.21 11.86", "C -2.70 -1.40 13.15", "C -3.95 -1.68 13.98", "C -3.99 -0.97 15.33", "C -5.25 -1.29 16.12", "C -5.31 -0.63 17.50", "C -6.58 -0.98 18.27", "C -6.66 -0.33 19.66", "C -7.93 -0.69 20.43", "C -8.00 -0.06 21.81", "C -9.27 -0.42 22.59", "C -9.33 0.21 23.98", "C -10.59 -0.16 24.77", "C -10.62 0.47 26.16", "C -11.85 0.10 26.98", "C -11.86 0.74 28.37", "C -13.07 0.35 29.22", "H -0.52 -2.10 11.57", "H -1.45 -1.01 10.49", "H -2.75 -3.28 12.12", "H -3.59 -1.99 11.26", "H -2.62 -0.32 12.93", "H -1.80 -1.64 13.75", "H -4.03 -2.77 14.14", "H -4.84 -1.40 13.39", "H -3.10 -1.25 15.92", "H -3.92 0.13 15.18", "H -6.14 -1.00 15.53", "H -5.32 -2.39 16.25", "H -5.24 0.47 17.38", "H -4.43 -0.92 18.09", "H -7.47 -0.68 17.68", "H -6.65 -2.08 18.38", "H -6.59 0.77 19.55", "H -5.77 -0.63 20.25", "H -8.81 -0.40 19.83", "H -7.99 -1.80 20.52", "H -7.11 -0.36 22.40", "H -7.94 1.04 21.72", "H -10.16 -0.12 22.00", "H -9.33 -1.53 22.68", "H -9.27 1.31 23.88", "H -8.44 -0.09 24.56", "H -10.65 -1.26 24.86", "H -11.48 0.15 24.20", "H -9.71 0.18 26.72", "H -10.57 1.58 26.06", "H -12.77 0.39 26.44", "H -11.90 -1.00 27.09", "H -11.82 1.84 28.26", "H -10.93 0.46 28.91", "H -13.06 0.86 30.20", "H -13.09 -0.73 29.40", "H -14.01 0.62 28.71"]}, "run_times": ["rev-vdW-DF2 relaxation of a molecule in VASP, with the learned potential PET-MAD-S choosing the steps, 2 runs (57 atoms): 484 to 577 s each on 32 vCPUs (AMD EPYC).", "single points of a molecule in VASP, in rev-vdW-DF2, optB88-vdW, BEEF-vdW (57 atoms): 556 s on 32 vCPUs (AMD EPYC).", "single points of a molecule in VASP, in r²SCAN+rVV10 (57 atoms): 564 s on 32 vCPUs (AMD EPYC).", "rev-vdW-DF2 relaxation of a molecule in VASP, with the learned potential PET-MAD-S choosing the steps (2 atoms): 160 s on 8 vCPUs (AMD EPYC).", "single points of a molecule in VASP, in rev-vdW-DF2, optB88-vdW, BEEF-vdW (2 atoms): 206 s on 8 vCPUs (AMD EPYC).", "single points of a molecule in VASP, in r²SCAN+rVV10 (2 atoms): 183 s on 8 vCPUs (AMD EPYC).", "search over packings with the learned potential PET-MAD-S and D3, 2 runs (68 to 72 atoms): 298 to 318 s each on 16 vCPUs (AMD EPYC, Intel Xeon).", "rev-vdW-DF2 relaxation in VASP, with the learned potential PET-MAD-S choosing the steps, 9 runs (68 to 140 atoms): 1,391 to 5,784 s each on 32 vCPUs (AMD EPYC, Intel Xeon).", "rev-vdW-DF2 relaxation in VASP, with the learned potential PET-MAD-S choosing the steps, 7 runs (12 to 28 atoms): 545 to 1,865 s each on 16 vCPUs (AMD EPYC).", "single points in VASP, in rev-vdW-DF2, optB88-vdW, BEEF-vdW, 4 runs (68 to 140 atoms): 1,621 to 4,245 s each on 32 vCPUs (AMD EPYC).", "single points in VASP, in r²SCAN+rVV10, 6 runs (12 to 140 atoms): 2,710 to 9,502 s each on 32 vCPUs (AMD EPYC).", "single points in VASP, in rev-vdW-DF2, with spin, 3 runs (68 to 140 atoms): 1,155 to 2,171 s each on 32 vCPUs (AMD EPYC, Intel Xeon).", "single points in VASP, in rev-vdW-DF2, optB88-vdW, BEEF-vdW, 4 runs (12 to 28 atoms): 1,463 to 2,479 s each on 16 vCPUs (AMD EPYC).", "search over packings with the learned potential PET-MAD-S and D3 (140 atoms): 437 s on 32 vCPUs (Intel Xeon)."]}